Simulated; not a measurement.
{"formula": "La3AgAl3Sn2", "space_group": "P-62m", "property": "plasma frequency and Fermi velocity", "method": {"name": "r²SCAN", "program": "The DFT code and BoltzTraP2 26.3.1", "known_error": "In our tests on 28 metals, its plasma frequencies missed the measured ones by 13% in the median and were mostly too high, most of all in the magnets Fe and FeSn, at 1.7 and 2.6 times the measured."}, "notes": ["BoltzTraP2 interpolated the bands from 96 irreducible k-points. The sums over the Fermi surface are at 300 K, without spin–orbit coupling. The plasma frequency is Drude's, unscreened. All electrons are taken to have one mean free path λ, which isn't calculated. Correlations that make electrons heavier are left out."], "values": {"plasma_frequency_eV": 2.86, "rms_fermi_velocity_1e5_m_per_s": 4.32, "resistivity_times_mean_free_path_1e-16_ohm_m2": 26.8, "lowest_plasma_frequency_eV": 2.39, "highest_plasma_frequency_eV": 3.07, "resistivity_times_mean_free_path_along_best_axis_1e-16_ohm_m2": 23.6, "resistivity_times_mean_free_path_along_worst_axis_1e-16_ohm_m2": 36.9}, "structure": {"cell": {"a": 7.614, "c": 4.597}, "sites": [["La", "3f", 0.4011, 0, 0], ["Ag", "1a", 0, 0, 0], ["Al", "3g", 0.7802, 0, 0.5], ["Sn", "2d", "1/3", "2/3", 0.5]], "relaxed_in": "r²SCAN", "starting_structure": "a guess, made by putting other elements into a known structure and scaling its cell"}, "ground_state": {"method": "r²SCAN", "program": "dft", "energy_above_hull_meV_per_atom": 75, "magnetic_order": "none"}, "notes_on_the_results": {"notes": ["The plasma frequency is 3.07 eV in the ab plane and 2.39 along c, with a root mean square of 2.86. On their own k-mesh, these sums have 0.43 states per eV and atom at the Fermi level.", "The resistivity times λ is 23.6 × 10⁻¹⁶ Ω m² in the ab plane and 36.9 along c, with a harmonic mean of 26.8."]}, "run_times": {"this_property": ["r²SCAN single point with band energies (9 atoms, 225 k-points, bands at 42 k-points): 21 s on 4 vCPUs (AMD EPYC).", "r²SCAN single point with band energies, 2 runs (9 atoms, 225 k-points): 9 s (bands at 96 k-points) and 19 s (bands at 320 k-points) on 16 vCPUs (AMD EPYC).", "BoltzTraP2, band interpolation and Boltzmann transport, 2 runs (9 atoms, 6 bands): 4 s (42 irreducible k-points) and 4 s (96 irreducible k-points) on 4 vCPUs (AMD EPYC).", "Together these used 9.4 vCPU-minutes."]}}